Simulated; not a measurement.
{"material": "Fm-3m BaO(100) on Cmce Bi₂TeO₆(010)", "family": "junctions of semiconductors and insulators", "design": {"substrate": "Bi2TeO6", "film": "BaO", "fit": 1}, "method": "One abrupt interface between two stoichiometric slabs in vacuum, at 0 K, with the film strained to the substrate. Indices are on the axes of each space group's standard setting. Each crystal was relaxed beforehand in r²SCAN+rVV10 in VASP. The learned potential PET-MAD ranked its faces and endings, and with D3 chose the arrangement, and but for magnetic metals and some other magnets set the film's thinning and inner displacements and each slab's far face, which DFT holds as they are. r²SCAN+rVV10 in our DFT code (PAW, 480 eV, dipole correction) relaxed up to 6 Å on each side of the interface, and the same atoms of each slab alone, for up to three pairs of endings. The values are those of the pair with the highest work of separation less the cost of its two cuts, which is the potential's less what the bare slabs gain in DFT. Band edges are those of the unstrained bulk crystals in HSE06, plus any spin–orbit shift from r²SCAN in VASP, lined up by the atoms' potentials in each slab's middle, and followed to the interface along any field there.", "check_against_measurements": {"summary": "The valence offsets were compared with published measurements on 103 pairs, whatever face was measured, and the conduction offsets on 40, many of them derived from measured gaps. They were 0.91 and 0.93 eV off (root mean square). Half of the valence offsets were within 0.38 eV, but 19 missed by over 1 eV, and the worst by 3.9 eV. Sorted afterwards, those with a face that is said to be made neutral by a partly filled plane, or with a warning of a field, did no better than predicting no change, and those with a gap of over 6 eV were about 1.2 eV off. The work and the dipole are unchecked. About a fifth of the library was added after this comparison: most of its magnets, ordered alloys and semimetals, every crystal of over 24 atoms, and those with Pr, Nd or a noble gas.", "properties": {"valence offset": {"bar": "missed, with a mean error in a change of 0.92 eV, against a bar of 0.35 and 1.76 for predicting no change", "least_change_taken_as_resolved": "0.95 eV"}, "conduction offset": {"bar": "missed, with a mean error in a change of 0.70 eV, against a bar of 0.35 and 1.42 for predicting no change", "least_change_taken_as_resolved": "0.95 eV"}}}, "known_limit": "Our DFT code often warns that a k-mesh, which is shifted off Γ, lacks the crystal's symmetry. For 107 bulk crystals with that warning, the HSE06 gaps were within 0.1 eV of VASP's. Its effect on the slabs is untested.", "warnings": ["Nothing tests how far the two crystals would react in time, or whether this interface could be grown. Other faces, endings or oxygen contents can give very different values."], "caution": "Some of these results are doubtful; see the notes after them.", "substrate": {"formula": "Bi2TeO6", "space_group": "Cmce", "lattice_lengths_A": [5.362, 16.491, 5.373], "face": "(010)", "cells_in_the_ending": 1, "outer_planes_before_relaxing": "O₂, Bi₂ at 1.3 Å, O₂ at 2.3 Å (the cut goes through a plane of O₄, and leaves it partly filled, with O₂)", "on_the_relaxed_bare_face": "each element's outermost atom lies at a depth of 0.0 Å for O, 1.0 Å for Bi and 4.1 Å for Te", "hse06_gap_eV": 2.97, "r2scan_rvv10_gap_without_spin_orbit_coupling_eV": 2.15, "spin_orbit_coupling_included": true, "bare_ionisation_energy_eV": 8.22, "bare_electron_affinity_eV": 5.26}, "film": {"formula": "BaO", "space_group": "Fm-3m", "lattice_lengths_A": [5.516, 5.516, 5.516], "face": "(100)", "cells_in_the_ending": 1, "outer_planes_before_relaxing": "BaO, BaO at 2.8 Å", "on_the_relaxed_bare_face": "each element's outermost atom lies at a depth of 0.0 Å for Ba and 0.2 Å for O", "note": "The lattice lengths are the unstrained crystal's, and the bare levels the strained film's.", "hse06_gap_eV": 3.23, "r2scan_rvv10_gap_without_spin_orbit_coupling_eV": 2.27, "spin_orbit_coupling_included": true, "bare_ionisation_energy_eV": 3.82, "bare_electron_affinity_eV": 0.6}, "fit": "2 cells of BaO(100) on 1 of Bi₂TeO₆(010), with [010] along [100], in 28.8 Å² and 82 atoms; the film is strained by −2.6% and −2.8% in the plane and +2.2% along its normal", "values": {"valence_offset_eV": 0.96, "conduction_offset_eV": 1.23, "work_of_separation_J_per_m2": 1.43, "shortest_distance_across_A": 2.17, "interface_dipole_eV": -3.43, "alignment": "staggered (type II), with the lower conduction edge in Bi₂TeO₆ and the higher valence edge in BaO"}, "standard_errors": {}, "definitions": {"valence_offset_eV": "The film's valence edge less the substrate's.", "conduction_offset_eV": "The film's conduction edge less the substrate's.", "work_of_separation_J_per_m2": "The energy to part the interface into two relaxed slabs, with the film still strained.", "shortest_distance_across_A": "The shortest distance between an atom of the substrate and one of the film.", "interface_dipole_eV": "How far joining raises the film's levels against the substrate's, from where a common vacuum level puts them."}, "search": ["the learned potential PET-MAD, with D3's dispersion, relaxed 32 placings, and has a work of separation of 1.46 J/m² for this one", "Bi₂TeO₆ ends, before relaxing and in one cell of its face, in O₂, Bi₂ at 1.3 Å, O₂ at 2.3 Å (the cut goes through a plane of O₄, and leaves it partly filled, with O₂)", "BaO ends, before relaxing and in one cell of its face, in BaO, BaO at 2.8 Å"], "other_endings": [], "bonding": "shortest distance across 2.17 Å (O–Bi, the film's atom first); contacts within 1.17 times their covalent radii and 0.7 Å of both atoms' shortest: O–Bi 3.5 per nm² at 2.17 Å, Ba–O 13.9 per nm² at 2.70–2.88 Å", "structure": {"cell_A": [[5.362, 0.0, 0.0], [0.0, 5.373, 0.0], [0.0, 0.0, 57.6]], "symbols": "O O Bi Bi O O O O Te Te O O O O Bi Bi O O O O Bi Bi O O O O Te Te O O O O Bi Bi O O O O Bi Bi O O O O Te Te O O O O Bi Bi O O Ba O Ba O Ba O Ba O Ba O Ba O Ba O Ba O Ba O Ba O Ba O Ba O Ba O Ba O", "substrate_atoms": 54, "positions_from_the_learned_potential_A": [[3.95, 1.72, 6.82], [1.27, 0.97, 6.82], [2.91, 0.31, 7.87], [0.22, 2.38, 7.88], [2.53, 2.12, 9.15], [5.21, 0.56, 9.15], [4.23, 3.77, 10.46], [1.54, 4.29, 10.46], [2.64, 2.68, 10.96], [5.32, 0.0, 10.95], [1.06, 1.59, 11.42], [3.74, 1.1, 11.42], [2.68, 3.08, 12.79], [5.36, 4.98, 12.79], [2.68, 5.32, 13.81], [5.36, 2.74, 13.81], [1.34, 4.03, 15.07], [4.02, 4.03, 15.07], [1.34, 1.34, 15.11], [4.02, 1.34, 15.11], [0.0, 0.05, 16.38], [2.68, 2.63, 16.38], [5.36, 2.29, 17.39], [2.68, 0.39, 17.39], [1.34, 4.03, 18.77], [4.02, 4.03, 18.77], [5.36, 2.69, 19.22], [2.68, 0.0, 19.22], [4.02, 1.34, 19.66], [1.34, 1.34, 19.66], [5.36, 3.08, 21.04], [2.68, 4.98, 21.04], [5.36, 5.32, 22.05], [2.68, 2.74, 22.05], [4.02, 4.03, 23.32], [1.34, 4.03, 23.32], [4.02, 1.34, 23.36], [1.34, 1.34, 23.36], [2.68, 0.05, 24.62], [0.0, 2.63, 24.62], [2.68, 2.29, 25.64], [5.36, 0.39, 25.64], [4.35, 3.74, 27.09], [1.63, 4.28, 27.09], [2.72, 2.67, 27.48], [0.03, 5.37, 27.47], [1.12, 1.59, 27.94], [3.81, 1.06, 27.93], [2.84, 3.15, 29.3], [0.1, 4.9, 29.34], [2.52, 5.16, 30.88], [5.18, 2.94, 30.18], [1.21, 3.72, 31.59], [3.98, 3.87, 31.62], [5.22, 5.28, 50.78], [2.54, 5.27, 50.6], [2.54, 5.28, 47.98], [5.22, 5.28, 48.04], [5.22, 5.28, 45.15], [2.54, 5.28, 45.15], [2.54, 5.28, 42.33], [5.22, 5.28, 42.33], [5.22, 5.28, 39.51], [2.54, 5.28, 39.51], [2.54, 5.3, 36.77], [5.22, 5.23, 36.71], [2.56, 2.73, 33.68], [2.51, 0.35, 32.99], [2.54, 2.59, 50.78], [5.22, 2.58, 50.6], [5.22, 2.6, 47.98], [2.54, 2.59, 48.04], [2.54, 2.59, 45.15], [5.22, 2.59, 45.15], [5.22, 2.59, 42.33], [2.54, 2.59, 42.33], [2.54, 2.59, 39.51], [5.22, 2.59, 39.51], [5.22, 2.56, 36.65], [2.54, 2.66, 36.77], [5.24, 5.23, 33.58], [5.22, 2.43, 34.18]], "relaxed_positions_A": [[3.95, 1.72, 6.82], [1.27, 0.97, 6.82], [2.91, 0.31, 7.87], [0.22, 2.38, 7.88], [2.53, 2.12, 9.15], [5.21, 0.56, 9.15], [4.23, 3.77, 10.46], [1.54, 4.29, 10.46], [2.64, 2.68, 10.96], [5.32, 0.0, 10.95], [1.06, 1.59, 11.42], [3.74, 1.1, 11.42], [2.68, 3.08, 12.79], [5.36, 4.98, 12.79], [2.68, 5.32, 13.81], [5.36, 2.74, 13.81], [1.34, 4.03, 15.07], [4.02, 4.03, 15.07], [1.34, 1.34, 15.11], [4.02, 1.34, 15.11], [0.0, 0.05, 16.38], [2.68, 2.63, 16.38], [5.36, 2.29, 17.39], [2.68, 0.39, 17.39], [1.34, 4.03, 18.77], [4.02, 4.03, 18.77], [5.36, 2.69, 19.22], [2.68, 0.0, 19.22], [4.02, 1.34, 19.66], [1.34, 1.34, 19.66], [5.36, 3.08, 21.04], [2.68, 4.98, 21.04], [5.36, 5.32, 22.05], [2.68, 2.74, 22.05], [4.02, 4.03, 23.32], [1.34, 4.03, 23.32], [4.02, 1.34, 23.36], [1.34, 1.34, 23.36], [2.68, 0.05, 24.62], [0.0, 2.63, 24.62], [2.68, 2.29, 25.64], [5.36, 0.39, 25.64], [4.32, 3.76, 27.07], [1.6, 4.26, 27.05], [2.71, 2.67, 27.47], [0.03, 5.37, 27.46], [1.12, 1.59, 27.9], [3.81, 1.06, 27.89], [2.82, 3.14, 29.27], [0.1, 4.91, 29.31], [2.5, 5.18, 30.95], [5.17, 2.95, 30.17], [1.2, 3.72, 31.57], [3.97, 3.87, 31.6], [5.22, 5.28, 50.7], [2.53, 5.27, 50.53], [2.54, 5.29, 47.9], [5.21, 5.28, 47.97], [5.22, 5.28, 45.07], [2.54, 5.28, 45.07], [2.54, 5.28, 42.25], [5.22, 5.28, 42.25], [5.22, 5.28, 39.43], [2.54, 5.28, 39.43], [2.54, 5.32, 36.67], [5.22, 5.22, 36.55], [2.54, 2.72, 33.69], [2.5, 0.29, 33.06], [2.54, 2.59, 50.7], [5.22, 2.59, 50.53], [5.22, 2.6, 47.9], [2.53, 2.6, 47.97], [2.54, 2.6, 45.07], [5.22, 2.6, 45.07], [5.22, 2.6, 42.25], [2.54, 2.6, 42.25], [2.54, 2.6, 39.43], [5.22, 2.6, 39.43], [5.22, 2.56, 36.6], [2.53, 2.69, 36.64], [5.22, 5.21, 33.63], [5.2, 2.38, 34.11]], "largest_force_eV_per_A": 0.046}, "notes_on_the_results": {"warnings": ["Bi₂TeO₆'s bare levels, and so the dipole, are those of its partly filled plane, and may be far from a real surface's. So may the line-up, where the crystals hardly bond."]}, "run_times": ["structure search with the learned potential PET-MAD and D3 (82 atoms): 255 s on 16 vCPUs (Intel Xeon).", "r²SCAN+rVV10 potentials and edges of a bulk crystal in our DFT code, 2 runs (2 to 18 atoms): 4 to 8 s each on 16 vCPUs (AMD EPYC).", "HSE06 band edges of a bulk crystal in our DFT code, 2 runs (2 to 18 atoms): 5 to 26 s each on 16 vCPUs (AMD EPYC, Intel Xeon).", "r²SCAN+rVV10 relaxation of a slab in our DFT code, 3 runs (28 to 82 atoms): 27 to 287 s each on 16 vCPUs (AMD EPYC).", "r²SCAN+rVV10 single point of a slab in our DFT code, 3 runs (28 to 82 atoms): 20 to 62 s each on 16 vCPUs (AMD EPYC)."]}